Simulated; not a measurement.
{"formula": "La2MnRh2", "space_group": "Immm", "property": "orbital make-up of the electronic states", "method": {"name": "r²SCAN, with Löwdin's projections of the states", "program": "our DFT code", "known_error": "In our tests on 61 crystals, our DFT code and VASP agreed within 0.05 eV on a centre and 1 point on a share nine times in ten, but another choice of orbitals often changes a share by 10 to 60% of itself, and typically moves a centre by 0.1 eV, or by 0.3 for an early metal's d and 0.7 for a metal's p."}, "notes": ["Our DFT code projects the states on free atoms' orbitals, made orthogonal by Löwdin's method, and our own script averages over energy, so counts and shares are approximate.", "A shell's centre is the mean energy of the middle 80% of its filled states, over all its element's atoms, and its marks are the means around their 10% and 90% points. Its count includes its share of the bonds, so a formally empty shell has one too.", "Energies are from the Fermi level, and states are counted down to −12 eV, or −17 for La 5d. A shell may have gaps between its marks, so its centre is a mean and needn't be a level. Weight in a distant band can pull a mark far out, and the centre too.", "Densities of states are of both spins, and are converged to about 5%, except beside narrow peaks and in dips. Those at the Fermi level are averaged over about 0.1 eV, so beside a steep edge they take in its tail.", "The rest of the states lies in shells that aren't named, such as most elements' outer s, or in no orbital, as between the atoms. Most metals' empty p shells aren't projected on, so their neighbours' counts and shares take in part of that weight.", "The d shell of La is wide enough to take in part of the neighbours' states, so its weight in the filled states and at the Fermi level can be too high.", "The f shell of La is empty in the free atom, so its count is mixed in from other states, and its weight in the filled states and at the Fermi level depends much on the projection.", "The remaining notes are on the crystal's structure and ground state.", "r²SCAN can give a metal moments that are too large, or that the real one lacks, and can choose the wrong order."], "caution": "The crystal's structure or ground state is in some doubt; see the notes after the results.", "structure": {"cell": {"a": 4.302, "b": 5.933, "c": 8.714}, "sites": [["La", "4i", 0, 0, 0.3022], ["Mn", "2b", 0, 0.5, 0.5], ["Rh", "4g", 0, 0.2492, 0]], "relaxed_in": "r²SCAN", "starting_structure": "a guess, made by putting other elements into a known structure and scaling its cell"}, "values": {"filled_shells": {"La 5d": {"electrons_per_atom": 2.2, "centre_eV": -2.25, "lower_mark_eV": -4.0, "upper_mark_eV": -0.3}, "La 4f": {"electrons_per_atom": 0.2, "centre_eV": -1.9, "lower_mark_eV": -3.4, "upper_mark_eV": -0.3}, "Mn 3d": {"electrons_per_atom": 5.4, "centre_eV": -3.14, "lower_mark_eV": -4.0, "upper_mark_eV": -1.3}, "Rh 4d": {"electrons_per_atom": 8.4, "centre_eV": -2.42, "lower_mark_eV": -3.7, "upper_mark_eV": -1.3}}, "states_at_the_fermi_level_per_eV_per_atom": 0.72, "mean_states_per_eV_per_atom_in_ranges_from_the_fermi_level": {"−1.5 to 0 eV": 0.72, "−0.3 to 0 eV": 0.72, "0 to 0.3 eV": 0.67, "0 to 1.5 eV": 0.98}, "shares_at_the_fermi_level_percent": {"La 5d": 49, "Rh 4d": 14, "Mn 3d": 12, "La 4f": 4, "the rest": 21}, "states_at_the_fermi_level_per_eV_per_atom_of_its_element": {"La 5d": 0.87, "La 4f": 0.078, "Mn 3d": 0.43, "Rh 4d": 0.26}}, "ground_state": {"method": "r²SCAN", "program": "our DFT code", "energy_above_hull_meV_per_atom": 40, "magnetic_order": "antiferromagnetic"}, "notes_on_the_results": {"notes": ["Within 1.5 eV of the Fermi level the density of states, per eV and atom and averaged over about 0.1 eV, is highest (1.39) at +1.45 eV. Within 1.5 eV of the Fermi level it is lowest (0.47) at −0.55 eV.", "The remaining notes are on the crystal's structure and ground state.", "In its magnetic order, a distortion strains the crystal by up to 0.5% and shifts atoms by up to 0.02 Å, which is averaged out in the structure that is given."]}, "run_times": {"this_property": ["Our DFT code, r²SCAN single point with density of states (10 atoms, 245 k-points, 1,440-point k-mesh for the density of states, spin-polarised): 2.3 min on 16 vCPUs (AMD EPYC)."]}}